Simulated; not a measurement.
{"material": "I-43d Sc₄C₃(100) on I23 Bi₁₂GeO₂₀(100)", "family": "junctions of semiconductors and insulators", "design": {"substrate": "Bi12GeO20", "film": "Sc4C3", "fit": 1}, "method": "One abrupt interface between two stoichiometric slabs in vacuum, at 0 K, with the film strained to the substrate. Indices are on the axes of each space group's standard setting. Each crystal was relaxed beforehand in r²SCAN+rVV10 in VASP. The learned potential PET-MAD ranked its faces and endings, and with D3 chose the arrangement, and but for magnetic metals and some other magnets set the film's thinning and inner displacements and each slab's far face, which DFT holds as they are. r²SCAN+rVV10 in our DFT code (PAW, 480 eV, dipole correction) relaxed up to 6 Å on each side of the interface, and the same atoms of each slab alone, for up to three pairs of endings. The values are those of the pair with the highest work of separation less the cost of its two cuts, which is the potential's less what the bare slabs gain in DFT. That pair's bare film is then compared, by its shape, with a table, made once beforehand, of the substrates that this library's calculations relaxed for the same cut of its face. Here the most like of them lies clearly above the lowest in a cell that tiles this one, of those with no more paired anions. So the film is also started from that lowest slab, strained to fit, and relaxed and run in the same way as the search's. It ends 0.25 J/m² lower, so the work of separation, the film's bare levels and the dipole are that film's. The field that carries the film's band edges to the interface in the joined cell is still fitted with the search's own film. Band edges are those of the unstrained bulk crystals in HSE06, plus any spin–orbit shift, lined up by the atoms' potentials in each slab's middle, and followed to the interface along any field there. The spin–orbit shifts of Bi₁₂GeO₂₀ are HSE06's own, on that build. They're how far the whole zone's edges move, against the mean potential, when the coupling is turned on.", "check_against_measurements": {"summary": "The valence offsets were compared with published measurements on 103 pairs, whatever face was measured, and the conduction offsets on 40, many of them derived from measured gaps. They were 0.91 and 0.93 eV off (root mean square). Half of the valence offsets were within 0.38 eV, but 19 missed by over 1 eV, and the worst by 3.9 eV. Sorted afterwards, those with a face that is said to be made neutral by a partly filled plane, or with a warning of a field, did no better than predicting no change, and those with a gap of over 6 eV were about 1.2 eV off. The work and the dipole are unchecked. About a fifth of the library was added after this comparison: most of its magnets, ordered alloys and semimetals, every crystal of over 24 atoms, and those with Pr, Nd or a noble gas.", "properties": {"valence offset": {"bar": "missed, with a mean error in a change of 0.92 eV, against a bar of 0.35 and 1.76 for predicting no change", "least_change_taken_as_resolved": "0.95 eV"}, "conduction offset": {"bar": "missed, with a mean error in a change of 0.70 eV, against a bar of 0.35 and 1.42 for predicting no change", "least_change_taken_as_resolved": "0.95 eV"}}}, "warnings": ["Only those faces of Bi₁₂GeO₂₀ that have small cells were tried, so it may have one of lower energy.", "Nothing tests how far the two crystals would react in time, or whether this interface could be grown. Other faces, endings or oxygen contents can give very different values."], "caution": "Some of these results are doubtful; see the notes after them.", "substrate": {"formula": "Bi12GeO20", "space_group": "I23", "lattice_lengths_A": [10.113, 10.113, 10.113], "face": "(100)", "cells_in_the_ending": 1, "outer_planes_before_relaxing": "O₂, Bi₄O₂ at 0.5 Å, O₄ at 1.2 Å, Bi₄O₂ at 1.8 Å", "on_the_relaxed_bare_face": "each element's outermost atom lies at a depth of 0.0 Å for Bi, 0.3 Å for O and 3.9 Å for Ge", "hse06_gap_eV": 3.22, "r2scan_rvv10_gap_without_spin_orbit_coupling_eV": 2.82, "spin_orbit_coupling_included": true, "bare_ionisation_energy_eV": 5.62, "bare_electron_affinity_eV": 2.4}, "film": {"formula": "Sc4C3", "space_group": "I-43d", "lattice_lengths_A": [7.194, 7.194, 7.194], "face": "(100)", "cells_in_the_ending": 1, "outer_planes_before_relaxing": "C, Sc₂ at 0.4 Å, C at 0.9 Å, Sc₂ at 1.4 Å (the cut goes through a plane of C₂, and leaves it partly filled, with C)", "on_the_relaxed_bare_face": "each element's outermost atom lies at a depth of 0.0 Å for Sc and 0.9 Å for C", "note": "The lattice lengths are the unstrained crystal's, and the bare levels the strained film's.", "hse06_gap_eV": 0.97, "r2scan_rvv10_gap_without_spin_orbit_coupling_eV": 0.53, "spin_orbit_coupling_included": false, "bare_ionisation_energy_eV": 3.15, "bare_electron_affinity_eV": 2.18}, "fit": "2 cells of Sc₄C₃(100) on 1 of Bi₁₂GeO₂₀(100), with [011] along [001], in 102.3 Å² and 314 atoms; the film is strained by −0.6% and −0.6% in the plane and +0.6% along its normal", "values": {"valence_offset_eV": 2.81, "conduction_offset_eV": 0.56, "work_of_separation_J_per_m2": null, "shortest_distance_across_A": 1.99, "interface_dipole_eV": 0.34, "alignment": "staggered (type II), with the lower conduction edge in Bi₁₂GeO₂₀ and the higher valence edge in Sc₄C₃"}, "standard_errors": {}, "definitions": {"valence_offset_eV": "The film's valence edge less the substrate's.", "conduction_offset_eV": "The film's conduction edge less the substrate's.", "work_of_separation_J_per_m2": "The energy to part the interface into two relaxed slabs, with the film still strained.", "shortest_distance_across_A": "The shortest distance between an atom of the substrate and one of the film.", "interface_dipole_eV": "How far joining raises the film's levels against the substrate's, from where a common vacuum level puts them."}, "search": ["Bi₁₂GeO₂₀ ends, before relaxing and in one cell of its face, in O₂, Bi₄O₂ at 0.5 Å, O₄ at 1.2 Å, Bi₄O₂ at 1.8 Å", "Sc₄C₃ ends, before relaxing and in one cell of its face, in C, Sc₂ at 0.4 Å, C at 0.9 Å, Sc₂ at 1.4 Å (the cut goes through a plane of C₂, and leaves it partly filled, with C)"], "other_endings": ["with Bi₁₂GeO₂₀ ending in O₂, Bi₂GeO₄ at 1.0 Å, Bi₂ at 1.2 Å, O₂ at 2.0 Å, the search's own cells rank 0.08 J/m² behind in the same DFT, and that pair was taken no further"], "bonding": "shortest distance across 1.99 Å (Sc–O, the film's atom first); contacts within 1.17 times their covalent radii and 0.7 Å of both atoms' shortest: Sc–O 16.6 per nm² at 1.99–2.65 Å, C–Bi 6.8 per nm² at 2.24–2.49 Å, Sc–Bi 1.0 per nm² at 3.02 Å", "structure": {"cell_A": [[10.113, 0.0, 0.0], [0.0, 10.113, 0.0], [0.0, 0.0, 57.6]], "symbols": "O O Bi Bi O O Ge O O Bi Bi O O O O Bi Bi Bi Bi O O O O O O O O Bi Bi Bi Bi O O O O Bi Bi O O Ge O O Bi Bi O O O O Bi Bi Bi Bi O O O O O O O O Bi Bi Bi Bi O O O O Bi Bi O O Ge O O Bi Bi O O O O Bi Bi Bi Bi O O O O O O O O Bi Bi Bi Bi O O O O Bi Bi O O Ge O O Bi Bi O O O O Bi Bi Bi Bi O O O O O O O O Bi Bi Bi Bi O O C Sc Sc C Sc Sc C C Sc Sc C Sc Sc C C Sc Sc C Sc Sc C C Sc Sc C Sc Sc C C Sc Sc C Sc Sc C C Sc Sc C Sc Sc C C Sc Sc C Sc Sc C C Sc Sc C Sc Sc C C Sc Sc C Sc Sc C C Sc Sc C Sc Sc C C Sc Sc C Sc Sc C C Sc Sc C Sc Sc C C Sc Sc C Sc Sc C C Sc Sc C Sc Sc C C Sc Sc C Sc Sc C C Sc Sc C Sc Sc C C Sc Sc C Sc Sc C C Sc Sc C Sc Sc C C Sc Sc C Sc Sc C C Sc Sc C Sc Sc C C Sc Sc C Sc Sc C C Sc Sc C Sc Sc C C Sc Sc C Sc Sc C C Sc Sc C Sc Sc C C Sc Sc C Sc Sc C C Sc Sc C Sc Sc C", "substrate_atoms": 132, "positions_from_the_learned_potential_A": [[8.97, 1.0, 6.8], [1.14, 9.11, 6.81], [8.58, 6.89, 8.02], [1.54, 3.21, 8.02], [6.22, 2.24, 7.7], [3.9, 7.87, 7.7], [0.0, 10.11, 7.64], [3.36, 2.31, 8.21], [6.75, 7.79, 8.21], [1.97, 7.25, 7.63], [8.15, 2.86, 7.64], [9.19, 9.02, 8.71], [0.92, 1.1, 8.71], [2.46, 5.1, 8.87], [7.65, 5.0, 8.87], [3.31, 10.02, 9.33], [6.8, 0.09, 9.33], [4.95, 3.21, 9.28], [5.17, 6.89, 9.28], [1.92, 8.06, 9.61], [8.2, 2.05, 9.62], [9.6, 6.61, 9.96], [0.51, 3.51, 9.95], [4.98, 8.79, 10.2], [5.13, 1.32, 10.2], [6.86, 6.84, 10.91], [3.25, 3.27, 10.91], [9.95, 1.7, 10.88], [0.16, 8.41, 10.88], [8.11, 5.15, 10.93], [2.0, 4.96, 10.93], [7.62, 9.94, 11.28], [2.49, 0.17, 11.28], [3.97, 6.05, 11.69], [6.15, 4.06, 11.69], [3.29, 1.82, 12.53], [6.83, 8.29, 12.53], [1.35, 7.56, 12.56], [8.76, 2.56, 12.56], [5.06, 5.06, 12.68], [8.76, 7.56, 12.81], [1.35, 2.56, 12.81], [6.83, 1.82, 12.84], [3.29, 8.29, 12.84], [4.03, 4.03, 13.71], [6.08, 6.08, 13.71], [7.61, 0.12, 14.03], [2.5, 9.99, 14.03], [8.29, 4.9, 14.45], [1.82, 5.21, 14.45], [9.96, 8.34, 14.51], [0.15, 1.77, 14.51], [7.04, 3.08, 14.66], [3.08, 7.04, 14.66], [4.93, 1.35, 15.18], [5.18, 8.76, 15.18], [9.99, 3.71, 15.24], [0.12, 6.4, 15.24], [1.98, 1.98, 15.76], [8.13, 8.13, 15.76], [4.9, 6.83, 15.91], [5.21, 3.29, 15.91], [3.23, 0.15, 15.97], [6.88, 9.96, 15.97], [2.56, 4.93, 16.39], [7.56, 5.18, 16.39], [9.09, 1.02, 16.72], [1.02, 9.09, 16.72], [8.34, 6.88, 17.59], [1.77, 3.23, 17.59], [6.4, 2.5, 17.62], [3.71, 7.61, 17.62], [0.0, 0.0, 17.74], [3.71, 2.5, 17.86], [6.4, 7.61, 17.86], [1.77, 6.88, 17.89], [8.34, 3.23, 17.89], [9.09, 9.09, 18.76], [1.02, 1.02, 18.76], [2.56, 5.18, 19.09], [7.56, 4.93, 19.09], [3.23, 9.96, 19.51], [6.88, 0.15, 19.51], [4.9, 3.29, 19.56], [5.21, 6.83, 19.56], [1.98, 8.13, 19.72], [8.13, 1.98, 19.72], [9.99, 6.4, 20.24], [0.12, 3.71, 20.24], [4.93, 8.76, 20.3], [5.18, 1.35, 20.3], [7.04, 7.04, 20.82], [3.08, 3.08, 20.82], [9.96, 1.77, 20.97], [0.15, 8.34, 20.97], [8.29, 5.21, 21.03], [1.82, 4.9, 21.03], [7.67, 9.9, 21.47], [2.63, 0.05, 21.52], [4.06, 6.37, 21.75], [5.89, 4.12, 21.74], [3.49, 2.11, 22.62], [6.9, 8.12, 22.63], [1.45, 7.46, 22.51], [8.79, 2.66, 22.57], [4.9, 5.17, 22.73], [8.67, 7.14, 22.98], [1.45, 2.33, 23.01], [7.48, 1.32, 23.34], [3.2, 8.48, 22.76], [3.68, 4.18, 23.54], [5.93, 6.11, 23.84], [9.01, 0.07, 24.06], [1.92, 9.7, 24.25], [8.03, 5.48, 24.58], [1.51, 4.08, 26.09], [0.47, 7.92, 25.05], [0.67, 1.21, 24.71], [7.58, 2.52, 25.35], [2.42, 7.32, 26.0], [5.39, 0.9, 26.63], [5.55, 7.99, 26.93], [10.02, 2.9, 27.03], [0.07, 5.59, 25.53], [2.36, 1.43, 26.63], [8.32, 7.28, 25.79], [4.22, 5.47, 26.98], [5.44, 2.78, 25.56], [3.94, 9.22, 26.16], [7.9, 9.02, 27.03], [1.08, 5.32, 27.93], [7.63, 5.05, 26.73], [9.25, 2.08, 50.26], [4.76, 9.07, 50.8], [5.86, 5.59, 50.36], [8.01, 4.97, 49.92], [9.57, 6.46, 49.31], [7.16, 2.88, 49.65], [6.16, 10.0, 49.14], [10.03, 8.86, 49.29], [7.33, 8.17, 48.7], [8.76, 0.63, 48.64], [5.71, 6.85, 47.91], [4.45, 8.64, 47.77], [7.08, 5.21, 47.63], [8.89, 6.46, 47.24], [7.49, 2.59, 47.41], [10.05, 8.34, 46.99], [6.37, 0.67, 46.93], [8.19, 9.54, 46.53], [4.5, 6.22, 45.87], [6.98, 7.73, 45.86], [6.35, 5.02, 45.46], [5.03, 8.83, 45.53], [2.45, 8.22, 45.16], [9.01, 5.69, 45.15], [0.68, 6.96, 44.61], [9.52, 8.73, 44.07], [6.99, 0.13, 44.07], [8.91, 1.25, 43.71], [7.62, 7.6, 43.71], [4.97, 8.21, 43.34], [6.49, 5.7, 43.34], [8.26, 4.42, 42.8], [9.52, 6.2, 42.26], [6.99, 2.65, 42.26], [6.38, 0.02, 41.9], [0.02, 8.83, 41.89], [7.51, 8.22, 41.54], [9.01, 0.63, 41.54], [5.73, 6.96, 41.0], [4.47, 8.73, 40.45], [6.99, 5.18, 40.45], [8.91, 6.31, 40.09], [7.62, 2.54, 40.09], [10.03, 8.21, 39.72], [6.49, 0.64, 39.73], [8.26, 9.48, 39.18], [4.47, 6.2, 38.64], [6.99, 7.71, 38.64], [6.38, 5.08, 38.28], [5.08, 8.83, 38.28], [2.45, 8.22, 37.92], [9.01, 5.69, 37.92], [0.68, 6.96, 37.38], [9.52, 8.73, 36.83], [6.99, 0.13, 36.84], [8.91, 1.25, 36.47], [7.62, 7.6, 36.47], [4.97, 8.21, 36.11], [6.49, 5.7, 36.11], [8.26, 4.42, 35.56], [9.52, 6.2, 35.02], [6.99, 2.65, 35.03], [6.38, 0.02, 34.67], [0.02, 8.83, 34.66], [7.51, 8.22, 34.3], [9.01, 0.63, 34.3], [5.73, 6.96, 33.76], [4.47, 8.73, 33.22], [6.99, 5.18, 33.22], [8.88, 6.35, 32.91], [7.61, 2.57, 32.87], [10.03, 8.22, 32.49], [6.47, 0.66, 32.51], [8.24, 9.5, 31.91], [4.52, 6.21, 31.41], [6.99, 7.74, 31.33], [6.4, 5.12, 31.04], [5.04, 8.8, 31.06], [2.46, 8.28, 30.73], [9.06, 5.68, 30.73], [0.74, 7.0, 30.32], [9.57, 8.71, 29.59], [6.98, 0.28, 29.7], [8.8, 1.36, 29.31], [7.52, 7.82, 29.11], [5.02, 8.13, 28.84], [6.66, 5.59, 28.71], [8.47, 4.5, 29.0], [9.27, 6.08, 27.46], [7.95, 3.08, 27.31], [0.12, 8.7, 27.43], [4.19, 7.14, 50.26], [9.82, 4.01, 50.8], [0.8, 0.54, 50.36], [2.95, 10.03, 49.92], [4.51, 1.4, 49.31], [2.1, 7.93, 49.65], [1.1, 4.94, 49.14], [4.97, 3.8, 49.29], [2.27, 3.11, 48.7], [3.7, 5.69, 48.64], [0.65, 1.8, 47.91], [9.51, 3.59, 47.77], [2.02, 0.16, 47.63], [3.83, 1.4, 47.24], [2.44, 7.65, 47.41], [4.99, 3.29, 46.99], [1.32, 5.72, 46.93], [3.14, 4.48, 46.53], [9.56, 1.16, 45.87], [1.93, 2.68, 45.86], [1.29, 10.08, 45.46], [10.09, 3.77, 45.53], [7.51, 3.17, 45.16], [3.96, 0.63, 45.15], [5.73, 1.9, 44.61], [4.47, 3.67, 44.07], [1.94, 5.18, 44.07], [3.85, 6.31, 43.71], [2.56, 2.54, 43.71], [10.03, 3.16, 43.34], [1.43, 0.64, 43.34], [3.2, 9.48, 42.8], [4.47, 1.14, 42.26], [1.93, 7.71, 42.26], [1.32, 5.08, 41.9], [5.08, 3.78, 41.89], [2.45, 3.17, 41.54], [3.96, 5.69, 41.54], [0.68, 1.9, 41.0], [9.52, 3.67, 40.45], [1.94, 0.13, 40.45], [3.85, 1.25, 40.09], [2.56, 7.6, 40.09], [4.97, 3.16, 39.72], [1.43, 5.7, 39.73], [3.2, 4.42, 39.18], [9.52, 1.14, 38.64], [1.93, 2.65, 38.64], [1.32, 0.02, 38.28], [0.02, 3.78, 38.28], [7.51, 3.17, 37.92], [3.96, 0.63, 37.92], [5.73, 1.9, 37.38], [4.47, 3.67, 36.83], [1.94, 5.18, 36.84], [3.85, 6.31, 36.47], [2.56, 2.54, 36.47], [10.03, 3.16, 36.11], [1.43, 0.64, 36.11], [3.2, 9.48, 35.56], [4.47, 1.14, 35.02], [1.93, 7.71, 35.03], [1.32, 5.08, 34.67], [5.08, 3.78, 34.66], [2.45, 3.17, 34.3], [3.96, 5.69, 34.3], [0.68, 1.9, 33.76], [9.52, 3.67, 33.22], [1.94, 0.13, 33.22], [3.82, 1.26, 32.9], [2.56, 7.63, 32.9], [5.0, 3.13, 32.51], [1.44, 5.7, 32.52], [3.26, 4.47, 31.98], [9.56, 1.13, 31.39], [2.0, 2.63, 31.48], [1.33, 0.02, 31.05], [0.24, 3.92, 31.21], [7.5, 3.19, 30.61], [3.89, 0.61, 30.66], [5.66, 1.88, 30.44], [4.52, 3.69, 29.71], [1.99, 5.15, 29.74], [3.92, 6.16, 29.19], [2.54, 2.63, 29.36], [0.09, 3.19, 29.05], [1.35, 0.6, 28.29], [3.22, 9.45, 28.41], [3.94, 1.63, 27.85], [1.9, 7.55, 27.89], [5.41, 3.55, 27.69]], "relaxed_positions_A": [[8.97, 1.0, 6.8], [1.14, 9.11, 6.81], [8.58, 6.89, 8.02], [1.54, 3.21, 8.02], [6.22, 2.24, 7.7], [3.9, 7.87, 7.7], [0.0, 10.11, 7.64], [3.36, 2.31, 8.21], [6.75, 7.79, 8.21], [1.97, 7.25, 7.63], [8.15, 2.86, 7.64], [9.19, 9.02, 8.71], [0.92, 1.1, 8.71], [2.46, 5.1, 8.87], [7.65, 5.0, 8.87], [3.31, 10.02, 9.33], [6.8, 0.09, 9.33], [4.95, 3.21, 9.28], [5.17, 6.89, 9.28], [1.92, 8.06, 9.61], [8.2, 2.05, 9.62], [9.6, 6.61, 9.96], [0.51, 3.51, 9.95], [4.98, 8.79, 10.2], [5.13, 1.32, 10.2], [6.86, 6.84, 10.91], [3.25, 3.27, 10.91], [9.95, 1.7, 10.88], [0.16, 8.41, 10.88], [8.11, 5.15, 10.93], [2.0, 4.96, 10.93], [7.62, 9.94, 11.28], [2.49, 0.17, 11.28], [3.97, 6.05, 11.69], [6.15, 4.06, 11.69], [3.29, 1.82, 12.53], [6.83, 8.29, 12.53], [1.35, 7.56, 12.56], [8.76, 2.56, 12.56], [5.06, 5.06, 12.68], [8.76, 7.56, 12.81], [1.35, 2.56, 12.81], [6.83, 1.82, 12.84], [3.29, 8.29, 12.84], [4.03, 4.03, 13.71], [6.08, 6.08, 13.71], [7.61, 0.12, 14.03], [2.5, 9.99, 14.03], [8.29, 4.9, 14.45], [1.82, 5.21, 14.45], [9.96, 8.34, 14.51], [0.15, 1.77, 14.51], [7.04, 3.08, 14.66], [3.08, 7.04, 14.66], [4.93, 1.35, 15.18], [5.18, 8.76, 15.18], [9.99, 3.71, 15.24], [0.12, 6.4, 15.24], [1.98, 1.98, 15.76], [8.13, 8.13, 15.76], [4.9, 6.83, 15.91], [5.21, 3.29, 15.91], [3.23, 0.15, 15.97], [6.88, 9.96, 15.97], [2.56, 4.93, 16.39], [7.56, 5.18, 16.39], [9.09, 1.02, 16.72], [1.02, 9.09, 16.72], [8.34, 6.88, 17.59], [1.77, 3.23, 17.59], [6.4, 2.5, 17.62], [3.71, 7.61, 17.62], [0.0, 0.0, 17.74], [3.71, 2.5, 17.86], [6.4, 7.61, 17.86], [1.77, 6.88, 17.89], [8.34, 3.23, 17.89], [9.09, 9.09, 18.76], [1.02, 1.02, 18.76], [2.56, 5.18, 19.09], [7.56, 4.93, 19.09], [3.23, 9.96, 19.51], [6.88, 0.15, 19.51], [4.9, 3.29, 19.56], [5.21, 6.83, 19.56], [1.98, 8.13, 19.72], [8.13, 1.98, 19.72], [9.99, 6.4, 20.24], [0.12, 3.71, 20.24], [4.93, 8.76, 20.3], [5.18, 1.35, 20.3], [7.04, 7.04, 20.82], [3.08, 3.08, 20.82], [9.96, 1.77, 20.97], [0.15, 8.34, 20.97], [8.29, 5.21, 21.03], [1.82, 4.9, 21.03], [7.66, 9.91, 21.44], [2.62, 0.06, 21.5], [4.07, 6.34, 21.71], [5.88, 4.07, 21.73], [3.49, 2.1, 22.63], [6.95, 8.14, 22.63], [1.48, 7.46, 22.47], [8.79, 2.7, 22.54], [4.91, 5.15, 22.72], [8.75, 7.19, 22.86], [1.45, 2.32, 22.98], [7.47, 1.37, 23.34], [3.2, 8.49, 22.75], [3.66, 4.17, 23.51], [5.94, 6.09, 23.82], [9.02, 0.11, 23.95], [1.97, 9.75, 24.22], [8.04, 5.47, 24.58], [1.52, 4.11, 26.05], [0.44, 7.94, 25.06], [0.67, 1.24, 24.7], [7.56, 2.59, 25.31], [2.44, 7.37, 25.98], [5.36, 0.91, 26.55], [5.49, 7.95, 26.92], [10.02, 2.96, 26.99], [0.09, 5.63, 25.5], [2.32, 1.43, 26.62], [8.3, 7.32, 25.68], [4.25, 5.51, 26.97], [5.43, 2.79, 25.56], [3.93, 9.21, 26.13], [7.89, 9.01, 27.05], [1.1, 5.38, 27.91], [7.63, 5.07, 26.66], [9.27, 2.1, 50.3], [4.78, 9.09, 50.84], [5.88, 5.62, 50.4], [8.03, 5.0, 49.96], [9.59, 6.48, 49.35], [7.18, 2.9, 49.69], [6.18, 10.03, 49.18], [10.05, 8.88, 49.33], [7.35, 8.19, 48.73], [8.78, 0.66, 48.68], [5.73, 6.88, 47.95], [4.47, 8.67, 47.81], [7.1, 5.24, 47.67], [8.91, 6.49, 47.28], [7.51, 2.62, 47.45], [10.07, 8.37, 47.03], [6.39, 0.69, 46.97], [8.21, 9.56, 46.56], [4.52, 6.24, 45.9], [7.0, 7.76, 45.89], [6.37, 5.05, 45.5], [5.05, 8.86, 45.57], [2.47, 8.25, 45.19], [9.03, 5.72, 45.19], [0.7, 6.98, 44.65], [9.54, 8.75, 44.1], [7.01, 0.15, 44.11], [8.93, 1.27, 43.74], [7.64, 7.62, 43.74], [5.0, 8.24, 43.38], [6.51, 5.72, 43.38], [8.28, 4.45, 42.84], [9.55, 6.22, 42.29], [7.01, 2.68, 42.3], [6.4, 0.05, 41.94], [0.04, 8.86, 41.93], [7.53, 8.25, 41.58], [9.03, 0.66, 41.57], [5.75, 6.98, 41.03], [4.49, 8.75, 40.49], [7.01, 5.21, 40.49], [8.93, 6.33, 40.13], [7.64, 2.57, 40.13], [10.05, 8.24, 39.76], [6.51, 0.66, 39.76], [8.28, 9.51, 39.22], [4.49, 6.22, 38.68], [7.01, 7.74, 38.68], [6.4, 5.1, 38.32], [5.1, 8.86, 38.31], [2.47, 8.25, 37.96], [9.03, 5.72, 37.96], [0.7, 6.98, 37.42], [9.54, 8.75, 36.87], [7.01, 0.15, 36.87], [8.93, 1.27, 36.51], [7.64, 7.62, 36.51], [5.0, 8.24, 36.14], [6.51, 5.72, 36.15], [8.28, 4.45, 35.6], [9.55, 6.22, 35.06], [7.01, 2.68, 35.06], [6.4, 0.05, 34.7], [0.04, 8.86, 34.7], [7.53, 8.25, 34.34], [9.03, 0.66, 34.34], [5.75, 6.98, 33.8], [4.49, 8.75, 33.25], [7.01, 5.21, 33.26], [8.9, 6.36, 32.95], [7.63, 2.6, 32.91], [10.04, 8.24, 32.52], [6.5, 0.7, 32.54], [8.26, 9.52, 31.92], [4.53, 6.22, 31.41], [7.0, 7.76, 31.35], [6.43, 5.17, 31.05], [5.06, 8.81, 31.08], [2.46, 8.31, 30.75], [9.09, 5.68, 30.76], [0.74, 7.02, 30.38], [9.6, 8.7, 29.61], [7.01, 0.28, 29.73], [8.87, 1.33, 29.29], [7.51, 7.86, 29.12], [4.98, 8.15, 28.87], [6.69, 5.62, 28.74], [8.5, 4.54, 28.98], [9.28, 6.09, 27.45], [7.95, 3.11, 27.3], [0.09, 8.65, 27.42], [4.21, 7.16, 50.3], [9.84, 4.04, 50.84], [0.82, 0.56, 50.4], [2.97, 10.06, 49.96], [4.53, 1.43, 49.35], [2.12, 7.96, 49.69], [1.12, 4.97, 49.18], [5.0, 3.83, 49.33], [2.29, 3.14, 48.73], [3.72, 5.71, 48.68], [0.67, 1.82, 47.95], [9.53, 3.61, 47.81], [2.04, 0.18, 47.67], [3.85, 1.43, 47.28], [2.46, 7.68, 47.45], [5.01, 3.31, 47.03], [1.34, 5.75, 46.97], [3.16, 4.51, 46.56], [9.58, 1.19, 45.9], [1.95, 2.7, 45.89], [1.31, 10.1, 45.5], [10.11, 3.8, 45.57], [7.53, 3.19, 45.19], [3.98, 0.66, 45.19], [5.75, 1.93, 44.65], [4.49, 3.7, 44.1], [1.96, 5.21, 44.11], [3.87, 6.33, 43.74], [2.58, 2.57, 43.74], [10.05, 3.18, 43.38], [1.45, 0.66, 43.38], [3.22, 9.51, 42.84], [4.49, 1.17, 42.29], [1.95, 7.74, 42.3], [1.35, 5.1, 41.94], [5.1, 3.8, 41.93], [2.47, 3.19, 41.58], [3.98, 5.72, 41.57], [0.7, 1.93, 41.03], [9.54, 3.7, 40.49], [1.96, 0.15, 40.49], [3.87, 1.27, 40.13], [2.58, 7.62, 40.13], [5.0, 3.18, 39.76], [1.45, 5.72, 39.76], [3.22, 4.45, 39.22], [9.55, 1.17, 38.68], [1.95, 2.68, 38.68], [1.35, 0.05, 38.32], [0.04, 3.8, 38.31], [7.53, 3.19, 37.96], [3.98, 0.66, 37.96], [5.75, 1.93, 37.42], [4.49, 3.7, 36.87], [1.96, 5.21, 36.87], [3.87, 6.33, 36.51], [2.58, 2.57, 36.51], [10.05, 3.18, 36.14], [1.45, 0.66, 36.15], [3.22, 9.51, 35.6], [4.49, 1.17, 35.06], [1.95, 7.74, 35.06], [1.35, 5.1, 34.7], [5.1, 3.8, 34.7], [2.47, 3.19, 34.34], [3.98, 5.72, 34.34], [0.7, 1.93, 33.8], [9.54, 3.7, 33.25], [1.96, 0.15, 33.26], [3.85, 1.27, 32.93], [2.58, 7.66, 32.93], [5.02, 3.16, 32.54], [1.47, 5.73, 32.55], [3.28, 4.49, 32.01], [9.58, 1.15, 31.39], [2.02, 2.65, 31.49], [1.35, 0.06, 31.08], [0.23, 3.9, 31.22], [7.53, 3.22, 30.65], [3.93, 0.62, 30.7], [5.7, 1.9, 30.49], [4.56, 3.68, 29.69], [1.98, 5.14, 29.75], [3.9, 6.2, 29.18], [2.55, 2.67, 29.35], [0.09, 3.2, 29.03], [1.29, 0.63, 28.32], [3.19, 9.47, 28.45], [3.87, 1.64, 27.83], [1.91, 7.53, 27.89], [5.45, 3.57, 27.66]], "largest_force_eV_per_A": 0.025}, "notes_on_the_results": {"warnings": ["The slab of Sc₄C₃ carries a field, by which its levels are put 0.16 eV higher at the interface than in its middle. The values are less sure for that.", "Alone, the slab of Sc₄C₃ has states deep in its gap, as a face that isn't fully reconstructed does. Its bare levels, the dipole and the work may therefore be far from a real surface's, and so may the line-up where the crystals hardly bond.", "The joined cell has next to no gap in r²SCAN, so the offsets depend on how the states there are filled.", "The joined cell has rearranged, moving an atom of O in Bi₁₂GeO₂₀ by 2.1 Å, and another search could end elsewhere.", "The crystals have begun to react or mix, and the values include that. These atoms have lost at least half of their shortest bonds to their own crystal, and are bonded to the other: 1 O of Bi₁₂GeO₂₀ (from Bi to Sc) and 1 Bi of Bi₁₂GeO₂₀ (from O to C).", "Alone, the slab of Bi₁₂GeO₂₀ has rearranged, moving an atom of O by 2.0 Å. Its bare levels are that slab's, and the work is measured against it.", "Alone, the slab of Sc₄C₃ has rearranged, moving an atom of C by 2.2 Å. Its bare levels are that slab's, and the work is measured against it.", "The joined cell is the search's own, and wasn't started again from the lower bare film, so it may not be the lowest. A lower one would have a higher work, and could have another line-up and dipole.", "The comparison with measurements had each search's own bare slabs and joined cell, so it doesn't test a work that is found this way.", "The comparison with measurements had no search of the whole zone, and took every spin–orbit shift from r²SCAN, so it doesn't test how the edges of Bi₁₂GeO₂₀ are found here."], "why_null": "Values of work_of_separation_J_per_m2 that aren't known to be sound are left out."}, "run_times": ["structure search with the learned potential PET-MAD and D3 (314 atoms): 2,340 s on 16 vCPUs (AMD EPYC).", "r²SCAN+rVV10 potentials and edges of a bulk crystal in our DFT code, 2 runs (14 to 33 atoms): 10 to 11 s each on 16 vCPUs (AMD EPYC, Intel Xeon).", "HSE06 band edges of a bulk crystal in our DFT code (33 atoms): 19 s on 60 vCPUs (AMD EPYC).", "HSE06 band edges of a bulk crystal in our DFT code (14 atoms): 14 s on 16 vCPUs (AMD EPYC).", "r²SCAN+rVV10 relaxation of a slab in our DFT code, 6 runs (132 to 314 atoms): 106 to 4,660 s each on 16 vCPUs (AMD EPYC, Intel Xeon).", "r²SCAN+rVV10 single point of a slab in our DFT code, 5 runs (132 to 314 atoms): 79 to 965 s each on 16 vCPUs (AMD EPYC, Intel Xeon).", "r²SCAN+rVV10 relaxation of the film that starts from the table's slab in our DFT code (182 atoms): 171 s on 16 vCPUs (Intel Xeon).", "r²SCAN+rVV10 single point of the film that starts from the table's slab in our DFT code (182 atoms): 80 s on 16 vCPUs (Intel Xeon).", "HSE06 band edges of Bi₁₂GeO₂₀, at listed points and over the zone, in our DFT code (33 atoms): 41 s on 16 vCPUs (AMD EPYC).", "HSE06 band edges of Bi₁₂GeO₂₀ over the zone, without and with spin–orbit coupling, each started from r²SCAN, in our DFT code (33 atoms): 782 s on 16 vCPUs (Intel Xeon).", "HSE06 band edges of Sc₄C₃, at listed points and over the zone, in our DFT code (14 atoms): 19 s on 16 vCPUs (Intel Xeon)."]}